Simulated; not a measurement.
{"material": "amorphous Sb₁₆S₆₆.₄Se₁₇.₆", "family": "chalcogenide glasses", "design": {"Ge": 0, "As": 0, "Sb": 16, "Si": 0, "Ga": 0, "chalcogens": {"S": 79, "Se": 21}}, "nominal_atomic_percent": {"Sb": 16, "S": 66.36, "Se": 17.64}, "method": "One small cell of this glass. Two learned potentials were used, both NEPs fitted to r²SCAN-D3. The second is the first, fitted further with 1,739 structures of Sb with S, Se or Te. The second quenched this cell from the melt, at the density of its own larger glasses. The first's quench, which is also among the runs, only gave the glass's own record its density. r²SCAN-D3 in the DFT code relaxed the atoms without spin, with the volume held, and HSE06 was run on the result. A gap lies between a cell's highest filled and lowest empty levels at Γ. The gap without tail states leaves about four orbitals per hundred atoms out of each band. The formation energy is from the elements' crystals, with no correction. The quench is many orders of magnitude faster than any real melt's, and the glass has no hydrogen or pores, so a deposited film may be denser or lighter. This composition may crystallise or unmix when it is really melted. The potentials' structures are approximate, which can leave the gaps a little too narrow, and the second's haven't been compared with measurements. No glass with Sb and without Ge was compared with measurements.", "check_against_measurements": "None of these values has been checked against measurements.", "atoms_in_the_cell": {"S": 52, "Sb": 12, "Se": 14}, "shows_crystalline_order": false, "formation_energy_ev_per_atom": -0.004, "r2scan_gap_ev": null, "r2scan_gap_without_tail_states_ev": 1.896, "hse06_gap_ev": null, "hse06_gap_without_tail_states_ev": 2.47, "relaxation": {"converged": true, "largest_force_left_ev_per_angstrom": 0.026}, "structure_from_the_learned_potential": {"cubic_cell_side_angstrom": 13.119, "positions_angstrom": {"S": [[5.67, 2.351, 10.208], [2.391, 3.793, 1.407], [12.261, 6.205, 0.954], [3.173, 5.132, 10.685], [4.532, 4.826, 7.552], [11.457, 4.813, 5.655], [10.416, 2.968, 0.814], [9.423, 12.815, 12.023], [11.718, 6.827, 5.653], [8.218, 6.266, 1.579], [0.649, 3.888, 8.103], [2.342, 7.361, 3.351], [11.487, 8.065, 0.512], [8.303, 12.845, 7.935], [8.834, 7.721, 10.652], [8.878, 2.063, 1.791], [4.366, 12.604, 8.692], [0.807, 0.294, 8.165], [6.283, 12.088, 1.873], [8.503, 4.412, 11.321], [3.522, 12.7, 3.568], [11.803, 2.205, 10.617], [13.038, 5.481, 12.328], [1.972, 7.537, 5.346], [5.799, 11.716, 9.73], [4.374, 7.571, 3.216], [12.491, 7.346, 7.488], [5.337, 5.96, 6.08], [7.684, 10.508, 5.305], [11.335, 11.039, 6.893], [3.989, 12.501, 5.526], [7.337, 1.666, 5.195], [12.818, 9.368, 1.303], [4.746, 9.564, 3.467], [5.12, 0.484, 2.632], [2.397, 11.359, 0.474], [12.838, 11.794, 3.753], [6.471, 7.418, 7.043], [5.63, 11.628, 13.113], [5.716, 6.507, 12.528], [10.269, 9.851, 8.174], [1.975, 9.54, 5.821], [7.092, 4.81, 2.46], [7.205, 3.134, 1.265], [11.019, 1.514, 6.527], [4.06, 10.277, 0.128], [11.282, 6.546, 8.909], [4.18, 8.229, 9.018], [6.906, 7.562, 0.657], [1.021, 2.007, 4.807], [3.456, 3.694, 3.138], [2.866, 9.432, 10.03]], "Sb": [[11.497, 13.099, 8.437], [11.271, 4.159, 8.104], [9.199, 0.035, 5.645], [4.423, 10.041, 5.879], [2.648, 6.239, 8.541], [7.775, 10.451, 7.931], [1.053, 2.114, 9.788], [11.652, 0.676, 12.586], [2.13, 6.664, 12.297], [12.475, 2.518, 2.992], [6.995, 6.08, 10.369], [8.143, 2.475, 9.843]], "Se": [[8.52, 7.156, 6.262], [1.017, 8.277, 10.506], [1.199, 1.925, 1.18], [1.945, 12.395, 11.666], [11.969, 9.839, 3.361], [1.982, 3.955, 4.778], [8.563, 8.681, 4.437], [11.342, 0.095, 2.899], [4.869, 1.635, 8.282], [10.013, 10.679, 11.971], [8.403, 3.509, 5.405], [8.118, 4.113, 7.734], [12.844, 11.684, 11.361], [7.965, 9.688, 11.109]]}}, "structure_relaxed_by_dft": {"cubic_cell_side_angstrom": 13.119, "positions_angstrom": {"S": [[6.15, 2.431, 10.129], [2.687, 3.592, 1.145], [12.374, 6.315, 1.38], [3.028, 4.688, 10.901], [4.453, 4.672, 7.471], [12.065, 5.22, 6.015], [10.624, 2.436, 0.174], [9.322, 12.684, 12.04], [11.263, 7.035, 6.567], [8.528, 6.204, 1.456], [1.068, 3.38, 8.094], [1.945, 7.829, 3.731], [11.358, 8.088, 0.911], [8.221, 12.752, 7.675], [8.807, 7.752, 10.359], [9.197, 1.971, 1.587], [4.388, 12.685, 9.004], [0.907, 12.812, 8.225], [6.172, 12.655, 1.855], [8.859, 4.377, 11.049], [3.378, 0.242, 3.661], [12.139, 1.689, 10.56], [13.002, 5.5, 12.733], [1.724, 8.037, 5.769], [5.891, 11.593, 9.733], [3.937, 8.229, 3.376], [12.492, 7.501, 8.143], [4.747, 6.025, 5.98], [7.519, 10.814, 5.18], [11.164, 10.793, 6.811], [3.744, 13.007, 5.662], [8.006, 1.635, 4.777], [12.554, 9.645, 1.354], [3.998, 10.296, 3.446], [5.068, 1.003, 2.793], [2.297, 11.319, 0.274], [13.009, 11.965, 3.766], [6.244, 7.353, 6.645], [5.428, 12.441, 13.073], [5.943, 6.348, 12.492], [9.991, 9.57, 7.894], [1.571, 10.051, 6.191], [7.56, 4.708, 2.461], [7.503, 3.06, 1.22], [11.305, 1.169, 6.627], [4.213, 10.761, 13.071], [11.867, 6.101, 9.513], [4.456, 7.634, 9.21], [7.07, 7.438, 0.655], [0.701, 2.536, 4.778], [3.386, 3.897, 3.033], [3.297, 9.096, 10.13]], "Sb": [[11.576, 12.719, 8.562], [11.797, 3.98, 8.185], [9.576, 12.885, 5.578], [4.016, 10.566, 5.908], [2.629, 5.88, 8.757], [7.508, 10.457, 7.821], [1.383, 1.525, 9.788], [11.739, 0.068, 12.503], [2.241, 6.313, 12.58], [12.572, 2.651, 2.623], [7.099, 5.954, 10.291], [8.568, 2.567, 9.455]], "Se": [[7.985, 7.251, 5.302], [1.439, 8.09, 10.809], [1.423, 1.739, 1.104], [1.576, 11.75, 11.241], [12.03, 10.068, 3.558], [1.611, 4.496, 4.25], [7.482, 9.063, 3.862], [11.435, 0.246, 2.905], [5.086, 1.655, 8.389], [8.929, 10.626, 12.718], [9.023, 3.401, 5.44], [7.962, 4.144, 7.415], [12.515, 10.91, 11.119], [7.655, 9.55, 11.01]]}}, "notes_on_the_results": {"why_null": "Values of r2scan_gap_ev and hse06_gap_ev that aren't known to be sound are left out."}, "run_times": ["the first learned potential's quench at 0.5 K/ps in LAMMPS, 4 melts to a run, 4 runs (399 to 401 atoms): 6,089 to 9,739 s each on 4 vCPUs (AMD EPYC).", "the second learned potential's quench at 0.5 K/ps in LAMMPS, 16 melts to a run: 6,458 s on 16 vCPUs (AMD EPYC).", "the second learned potential's quench of small cells in LAMMPS, 6 cells to a run: 127 s on 8 vCPUs (AMD EPYC).", "r²SCAN-D3 relaxation of the atoms in the DFT code, 6 cells to a run: 786 s on 16 vCPUs (Intel Xeon).", "HSE06 single point, 6 cells to a run: 286 s on 16 vCPUs (Intel Xeon).", "r²SCAN-D3 single point, 6 cells to a run: 84 s on 16 vCPUs (Intel Xeon)."]}